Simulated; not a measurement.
{"formula": "In5GaS7", "space_group": "P2_1/m", "property": "effective masses", "method": {"name": "r²SCAN without spin–orbit coupling or phonons, as the bare bands' conductivity masses, averaged over each edge's carriers at 300 K", "program": "The DFT code and BoltzTraP2 26.3.1", "known_error": "In our tests against HSE06 with spin–orbit coupling, r²SCAN's mean masses were 8% off for the electrons of 12 semiconductors and 13% off for the holes of nine, which were mostly too light."}, "notes": ["A carrier's mass is the harmonic mean over directions.", "The distance to the next band is the least at one k-point, among the states within 0.1 eV of the edge.", "Coordinates of k are in the reciprocal axes of the conventional cell."], "values": {"electron_mass_mₑ": 0.39, "electron_masses_by_direction_mₑ": {"along b": 0.29, "along [10−1]": 0.36, "at 26° from the normal to the bc plane": 0.61}, "electron_density_of_states_mass_mₑ": 0.39, "effective_density_of_conduction_states_at_300_K_per_cm3": 6.2e+18, "conduction_bottom_at": "zone-boundary point k = (0, 0, 0.5)", "distance_to_the_next_conduction_band_eV": 0.36, "hole_mass_mₑ": 0.55, "hole_masses_by_direction_mₑ": {"at 15° from the normal to the ab plane": 0.41, "along b": 0.47, "at 15° from a": 1.2}, "hole_density_of_states_mass_mₑ": 0.58, "effective_density_of_valence_states_at_300_K_per_cm3": 1.1e+19, "valence_top_at": "zone-boundary point k = (0, 0, 0.5)", "distance_to_the_next_valence_band_eV": 0.44}, "structure": {"cell": {"a": 9.117, "b": 3.886, "c": 17.179, "beta": 101.75}, "sites": [["In", "2e", 0.0253, 0.25, 0.105], ["In", "2e", 0.0782, 0.25, 0.6308], ["In", "2e", 0.327, 0.25, 0.9683], ["In", "2e", 0.6435, 0.25, 0.4513], ["In", "2e", 0.8145, 0.25, 0.6884], ["Ga", "2e", 0.4663, 0.25, 0.7805], ["S", "2e", 0.1165, 0.25, 0.8461], ["S", "2e", 0.1674, 0.25, 0.5004], ["S", "2e", 0.2453, 0.25, 0.2273], ["S", "2e", 0.5347, 0.25, 0.0916], ["S", "2e", 0.5592, 0.25, 0.5903], ["S", "2e", 0.7407, 0.25, 0.3173], ["S", "2e", 0.8315, 0.25, 0.9685]], "relaxed_in": "r²SCAN", "starting_structure": "a guess, made by putting other elements into another crystal's structure, and relaxing or resizing it with learned potentials"}, "ground_state": {"method": "r²SCAN", "program": "dft", "energy_above_hull_meV_per_atom": 67, "magnetic_order": "none"}, "notes_on_the_results": {"notes": ["The remaining notes are on the crystal's structure and ground state.", "At its size, the gap in r²SCAN is typically 20 to 40% too narrow, by our tests, and can be under half the real one."]}, "run_times": {"this_property": ["r²SCAN single point with band energies, 6 runs (26 atoms, 48 k-points): from 17 s (bands at 24 k-points) to 61 s (bands at 320 k-points) on 16 vCPUs (AMD EPYC), summing to 3.8 min.", "BoltzTraP2, band interpolation and Boltzmann transport (26 atoms, 4 bands, 406 irreducible k-points): 13 s on 4 vCPUs (Intel Xeon).", "Together these used 62 vCPU-minutes."]}}